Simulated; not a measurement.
{"reaction": "Ir(C2H4)(acac) + N2O → IrO(C2H4)(acac) + N2", "what": "Oxidation in the gas: N2O gives its O to the metal.", "abbreviations": {"acac": "acetylacetonate, C5H7O2"}, "about": "One reaction of two uncharged molecules in the gas. The first is a precursor for atomic layer or chemical vapour deposition, a fragment of one or the product of its earlier exchanges, and the other a co-reactant, etchant, by-product or radical that it may meet. Such reactions run where doses overlap, and are only analogues of those on a surface. The reaction was listed by rule, so the same pair may react faster in another way, and its molecules may never have been made. Each is taken as a monomer, though some, such as BH3 and many of Al's, dimerise. Formulas show which atoms are joined, and no multiple bonds.", "method": {"program": "PySCF 2.15.1, in Gaussian basis sets with density fitting. Elements beyond Kr have scalar-relativistic core potentials, and lighter ones no relativity.", "search": "The learned potential OrbMol-v2 searched each molecule's shapes, conformers and spins. It sought the path from random guesses with the bonds half made, and by drawing the free molecules together, and followed each saddle down on both sides. Isomers of one complex are taken to interconvert freely.", "structures": "The lowest few forms of each molecule and the lowest path's saddles were relaxed in ωB97X-D3(BJ), in def2-TZVP with def2-SVP on C and H. So were that path's intermediates, and the reactants' complex and the deepest one where the potential binds them by over 34 kJ/mol, in one whole spin. That functional also gave the harmonic vibrations (by finite differences), the dipoles, the Mayer bond orders and the Hirshfeld charges, whose free atoms are spherical, spin-restricted Hartree–Fock ones.", "energies": "Single points on those structures in def2-TZVPD, with no counterpoise correction. ωB97M-V is the main method, and each molecule has the spin that is lowest in it. Open shells are unrestricted, and so is a singlet saddle, pair's complex or molecule with a partly filled d shell, where ωB97X-D3(BJ) finds that lower. Those states were tested for stability only in that functional, from which the others start. The d⁰ molecules of Cr, Ru and Os were tested too, unless a doubt says otherwise, but are taken as open shells only where all four functionals prefer that by 8 kJ/mol or more, since exact exchange favours it. Other singlet molecules are restricted and untested. r²SCAN has no exact exchange, and usually puts barriers too low. Spin–orbit coupling is left out, but for the levels of free O, OH and halogen atoms, which are from separate first-order PBE0 runs in our DFT code.", "thermal_terms": "Ideal gases at 1 bar, of rigid rotors with unscaled harmonic vibrations, each in one conformer. The entropy of modes under about 100 cm⁻¹ is damped by Grimme's formula. All the methods share these terms.", "rates": "Transition-state theory from the free reactants over each saddle, with Eckart's tunnelling. That is in series with their meeting, as hard spheres 5 Å across, and with the products' parting, by detailed balance with such a meeting (or for a single product, with its falling apart at kT/h). They're forward rates, in the limit of high pressure, with any complex in a steady state. An error of 10 kJ/mol changes one eightfold at 300 °C. The shared entropies' error can be tenfold too, and isn't in the spread."}, "known_errors": ["Against measurements on small molecules, ωB97M-V missed three of our five marks. Its reaction enthalpies are off by 7 kJ/mol on average (8%) in 27 cases with no transition metal, which passed, and by 20 (24%) in 14 with one, which missed. Its 16 rates of abstraction are off threefold on average, which passed. Its 12 other rates are off twentyfold, and their changes between like cases by 106%, which missed. The worst are its only two of transition metals: Ti(NMe2)4 with NH3 is ten million times too slow, for no known reason, and Fe(CO)4 with H2, which changes spin, 20,000 times too fast. Its 20 activation energies are off by 7 kJ/mol (42%), which missed. In that order CCSD(T), which lacks that Ti case, is off by 6%, 16%, elevenfold, eightfold and 21%. Four more cases have no calculated rate. Nearly all the rates are of silanes and germanes, and none is of Mo, W, Ru, Rh or Ir, nor of an exchange between centres, a silylation, an addition to an oxo or a transfer of O.", "In 47 random cases with a rate, most of them small, a separate search from other random starts gave one over ten times higher in 1 (2%), by 300,000 times, and over ten times lower in 2.", "DFT refines only the potential's lowest saddle for a stage, unless that fails. "], "molecules": {"Ir(C2H4)(acac)": {"spin": "singlet", "charges_e": ["Ir +0.18"], "dipole_D": 2.6, "symmetry_number": 1}, "N2O": {"spin": "singlet", "reacting_bonds": ["N–O 1.18 Å, order 1.74"], "charges_e": ["N +0.22"], "dipole_D": 0.16, "symmetry_number": 1}, "IrO(C2H4)(acac)": {"spin": "triplet", "other_spins_over_it_kJ_mol": {"singlet, as one determinant that mixes spins (⟨S²⟩ is 1.01 in ωB97M-V), so the pure spin's gap can be twice this": {"ωB97M-V": 33.4, "PW6B95-D3(BJ)": 30.8, "PBE0-D3(BJ)": 30.4, "r²SCAN-D4": 32.2}}, "reacting_bonds": ["Ir–O 1.75 Å, order 1.79"], "charges_e": ["Ir +0.31"], "dipole_D": 4.79, "symmetry_number": 1}, "N2": {"spin": "singlet", "dipole_D": 0.0, "symmetry_number": 2}}, "reaction_enthalpy_at_298_K_kJ_mol": {"ωB97M-V": -272.0, "PW6B95-D3(BJ)": -255.5, "PBE0-D3(BJ)": -246.0, "r²SCAN-D4": -270.2, "range": "26.0 kJ/mol, 10% of their mean size", "signs": "agree"}, "of_which_zero_point_kJ_mol": -5.8, "reaction_entropy_at_298_K_J_mol_K": 0.1, "ωB97M-V_reaction_free_energy_at_1_bar_kJ_mol": {"100 °C": -272.2, "200 °C": -272.5, "300 °C": -273.1, "400 °C": -273.7}, "paths": [{"whole_spin": "singlet", "tries": 672, "path": "The lowest found. A lower one may exist.", "stages": [{"saddle_between": "the reactants' complex and the products' complex, by descents in DFT", "imaginary_mode_cm-1": "1294i", "enthalpy_over_the_free_reactants_at_298_K_kJ_mol": {"ωB97M-V": -2.0, "PW6B95-D3(BJ)": -10.0, "PBE0-D3(BJ)": -13.7, "r²SCAN-D4": -41.1, "range": "39.1 kJ/mol, 234% of their mean size", "signs": "too near zero to tell"}, "of_which_zero_point_kJ_mol": -3.8, "entropy_at_298_K_J_mol_K": -151.8, "parting": ["N–O 1.31 Å, order 1.10"], "forming": ["Ir–O 1.98 Å, order 0.66"], "other_bonds_between_the_two": ["Ir–N 3.67 Å, order 0.15", "Ir–N 2.86 Å, order 0.15"], "charge_on_the_first_reactants_atoms_e": 0.07, "spin_on_them": 0.42, "structure_Å": "Ir 0.00 0.00 0.00; C 1.92 -0.10 -0.83; H 2.50 0.79 -0.58; H 2.40 -1.05 -0.56; C 0.96 -0.06 -1.87; H 0.80 0.86 -2.43; H 0.70 -0.98 -2.40; C -3.05 -0.53 3.01; H -3.79 0.18 2.58; H -2.55 0.00 3.84; H -3.58 -1.41 3.40; C -2.03 -0.87 1.96; O -1.41 0.13 1.47; C -1.83 -2.21 1.60; H -2.44 -2.96 2.11; C -0.91 -2.69 0.65; C -0.80 -4.17 0.39; H -1.49 -4.76 1.02; H -1.01 -4.37 -0.67; H 0.24 -4.49 0.59; O -0.12 -1.98 -0.07; N -1.23 3.14 1.44; N -0.35 2.70 0.87; O -0.01 1.97 -0.16"}], "lowest_complexes_found": [{"what": "the reactants' complex", "enthalpy_over_the_free_reactants_at_298_K_kJ_mol": {"ωB97M-V": -127.2, "PW6B95-D3(BJ)": -139.5, "PBE0-D3(BJ)": -149.8, "r²SCAN-D4": -159.5, "range": "32.3 kJ/mol, 22% of their mean size", "signs": "agree"}, "entropy_at_298_K_J_mol_K": -163.2, "parting": ["N–O 1.19 Å, order 1.81"], "forming": ["Ir–O 4.24 Å, order 0.06"], "other_bonds_between_the_two": ["Ir–N 1.94 Å, order 0.69", "Ir–N 3.05 Å, order 0.12"], "charge_on_the_first_reactants_atoms_e": -0.06}]}, {"whole_spin": "triplet", "tries": 672, "path": "The lowest found. A lower one may exist.", "stages": [{"saddle_between": "the reactants' complex and the products' complex, by descents on the potential, whose saddle is like this one", "imaginary_mode_cm-1": "586i", "enthalpy_over_the_free_reactants_at_298_K_kJ_mol": {"ωB97M-V": 63.2, "PW6B95-D3(BJ)": 78.6, "PBE0-D3(BJ)": 76.6, "r²SCAN-D4": 46.2, "range": "32.4 kJ/mol, 49% of their mean size", "signs": "agree"}, "of_which_zero_point_kJ_mol": -5.2, "entropy_at_298_K_J_mol_K": -146.0, "parting": ["N–O 1.63 Å, order 0.61"], "forming": ["Ir–O 2.27 Å, order 0.47"], "other_bonds_between_the_two": ["Ir–N 2.07 Å, order 0.52"], "charge_on_the_first_reactants_atoms_e": 0.26, "spin_on_them": 0.89, "structure_Å": "Ir 0.00 0.00 0.00; C 0.27 1.99 -0.61; H -0.37 2.65 -0.01; H 1.33 2.26 -0.63; C -0.30 1.24 -1.67; H -1.37 1.32 -1.87; H 0.32 0.92 -2.51; C -3.81 0.57 1.85; H -4.39 0.75 0.93; H -3.59 1.55 2.29; H -4.41 -0.02 2.55; C -2.52 -0.11 1.48; O -1.80 0.56 0.65; C -2.20 -1.35 2.04; H -2.92 -1.77 2.75; C -1.07 -2.13 1.75; C -0.89 -3.47 2.42; H -1.74 -3.74 3.07; H -0.76 -4.25 1.65; H 0.04 -3.44 3.01; O -0.14 -1.82 0.94; N 1.96 -0.48 -0.45; N 2.71 -0.30 0.40; O 1.69 0.38 1.47"}]}], "rates": {"whole_spin": "singlet", "°C": [100, 200, 300, 400], "log10_rate_constant_cm3_per_molecule_and_s": {"ωB97M-V": [-14.1, -14.0, -13.9, -13.8], "PW6B95-D3(BJ)": [-13.0, -13.1, -13.2, -13.2], "PBE0-D3(BJ)": [-12.5, -12.7, -12.9, -12.9], "r²SCAN-D4": [-9.5, -9.9, -10.4, -10.8], "range": [4.6, 4.1, 3.5, 3.0]}, "ωB97M-V_log10_chance_per_collision": [-4.7, -4.6, -4.6, -4.5], "ωB97M-V_limited_at_300_°C_by": "a saddle", "ωB97M-V_tunnelling_factor_at_the_highest_saddle": [1.0, 1.0, 1.0, 1.0]}, "doubts": ["An open 5d shell has strong spin–orbit coupling, which is left out, and can move these energies by tens of kJ/mol.", "N2O's saddles are easily missed. In 49 such reactions of carbonyls, half as many tries again raised three rates (6%) by two to six powers of ten, so a far faster path may exist.", "Some of these results are doubtful; see the notes after them."], "notes_on_the_results": {"doubts": ["The singlet saddle mixes spins (⟨S²⟩ is 0.31 in ωB97M-V, for 0), so one determinant describes it poorly, and nothing was projected out.", "The rate is the singlet path's, which the products in their lowest spins can reach only by a change of spin. That crossing wasn't calculated, and can make it far slower, unless they can first form in that spin at little cost."]}, "run_times": ["search over shapes, conformers and spins, with the learned potential OrbMol-v2, 4 runs (2 to 22 atoms): 12 to 199 s each on 4 vCPUs (AMD EPYC, Intel Xeon).", "ωB97X-D3(BJ) relaxations and vibrations, and single points in four functionals, in PySCF, 2 runs (21 to 22 atoms): 8,063 to 9,001 s each on 8 vCPUs (AMD EPYC).", "ωB97X-D3(BJ) relaxations and vibrations, and single points in four functionals, in PySCF, 2 runs (2 to 3 atoms): 9 to 39 s each on 4 vCPUs (AMD EPYC).", "search for a reaction's path, with the learned potential OrbMol-v2, 6 runs (24 atoms): 1,196 to 2,173 s each on 16 vCPUs (AMD EPYC, Intel Xeon).", "ωB97X-D3(BJ) saddle search and vibrations, and single points in four functionals, in PySCF, 2 runs (24 atoms): 6,062 to 13,206 s each on 16 vCPUs (AMD EPYC).", "ωB97X-D3(BJ) relaxation of a complex, its vibrations, and single points in four functionals, in PySCF (24 atoms): 2,728 s on 16 vCPUs (AMD EPYC)."]}